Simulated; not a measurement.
{"material": "Amm2 BaTiO₃(010) on I-42d AgGaS₂(101)", "family": "junctions of semiconductors and insulators", "design": {"substrate": "AgGaS2", "film": "BaTiO3 Amm2", "fit": 1}, "method": "One abrupt interface between two stoichiometric slabs in vacuum, at 0 K, with the film strained to the substrate. Indices are on the axes of each space group's standard setting. Each crystal was relaxed beforehand in r²SCAN+rVV10 in VASP. The learned potential PET-MAD ranked its faces and endings, and with D3 chose the arrangement, and but for magnetic metals and some other magnets set the film's thinning and inner displacements and each slab's far face, which DFT holds as they are. r²SCAN+rVV10 in our DFT code (PAW, 480 eV, dipole correction) relaxed up to 6 Å on each side of the interface, and the same atoms of each slab alone, for up to three pairs of endings. The values are those of the pair with the highest work of separation less the cost of its two cuts, which is the potential's less what the bare slabs gain in DFT. Band edges are those of the unstrained bulk crystals in HSE06, plus any spin–orbit shift from r²SCAN in VASP, lined up by the atoms' potentials in each slab's middle, and followed to the interface along any field there.", "check_against_measurements": {"summary": "The valence offsets were compared with published measurements on 103 pairs, whatever face was measured, and the conduction offsets on 40, many of them derived from measured gaps. They were 0.91 and 0.93 eV off (root mean square). Half of the valence offsets were within 0.38 eV, but 19 missed by over 1 eV, and the worst by 3.9 eV. Sorted afterwards, those with a face that is said to be made neutral by a partly filled plane, or with a warning of a field, did no better than predicting no change, and those with a gap of over 6 eV were about 1.2 eV off. The work and the dipole are unchecked. About a fifth of the library was added after this comparison: most of its magnets, ordered alloys and semimetals, every crystal of over 24 atoms, and those with Pr, Nd or a noble gas.", "properties": {"valence offset": {"bar": "missed, with a mean error in a change of 0.92 eV, against a bar of 0.35 and 1.76 for predicting no change", "least_change_taken_as_resolved": "0.95 eV"}, "conduction offset": {"bar": "missed, with a mean error in a change of 0.70 eV, against a bar of 0.35 and 1.42 for predicting no change", "least_change_taken_as_resolved": "0.95 eV"}}}, "known_limit": "Our DFT code often warns that a k-mesh, which is shifted off Γ, lacks the crystal's symmetry. For 107 bulk crystals with that warning, the HSE06 gaps were within 0.1 eV of VASP's. Its effect on the slabs is untested.", "warnings": ["Nothing tests how far the two crystals would react in time, or whether this interface could be grown. Other faces, endings or oxygen contents can give very different values."], "caution": "Some of these results are doubtful; see the notes after them.", "substrate": {"formula": "AgGaS2", "space_group": "I-42d", "lattice_lengths_A": [5.735, 5.735, 10.313], "face": "(101)", "cells_in_the_ending": 1, "outer_planes_before_relaxing": "S, Ga at 0.4 Å, S at 1.1 Å, Ga at 1.7 Å", "on_the_relaxed_bare_face": "each element's outermost atom lies at a depth of 0.0 Å for S, 1.0 Å for Ga and 2.8 Å for Ag", "hse06_gap_eV": 2.27, "r2scan_rvv10_gap_without_spin_orbit_coupling_eV": 1.56, "spin_orbit_coupling_included": true, "bare_ionisation_energy_eV": 6.57, "bare_electron_affinity_eV": 4.29}, "film": {"formula": "BaTiO3", "space_group": "Amm2", "lattice_lengths_A": [3.972, 5.668, 5.683], "face": "(010)", "cells_in_the_ending": 1, "outer_planes_before_relaxing": "O, BaTiO at 1.4 Å, O₂ at 2.8 Å (the cut goes through a plane of O₂, and leaves it partly filled, with O)", "on_the_relaxed_bare_face": "each element's outermost atom lies at a depth of 0.0 Å for O, 1.1 Å for Ba and 1.2 Å for Ti", "note": "The lattice lengths are the unstrained crystal's, and the bare levels the strained film's.", "hse06_gap_eV": 3.52, "r2scan_rvv10_gap_without_spin_orbit_coupling_eV": 2.44, "spin_orbit_coupling_included": true, "bare_ionisation_energy_eV": 7.04, "bare_electron_affinity_eV": 3.52}, "fit": "3 cells of BaTiO₃(010) on 2 of AgGaS₂(101), with [001] along [010], in 67.7 Å² and 185 atoms; the film is strained by +0.9% and −1.0% in the plane and +0.6% along its normal", "values": {"valence_offset_eV": -1.56, "conduction_offset_eV": -0.31, "work_of_separation_J_per_m2": 0.8, "shortest_distance_across_A": 1.85, "interface_dipole_eV": -1.09, "alignment": "staggered (type II), with the lower conduction edge in BaTiO₃ and the higher valence edge in AgGaS₂"}, "standard_errors": {}, "definitions": {"valence_offset_eV": "The film's valence edge less the substrate's.", "conduction_offset_eV": "The film's conduction edge less the substrate's.", "work_of_separation_J_per_m2": "The energy to part the interface into two relaxed slabs, with the film still strained.", "shortest_distance_across_A": "The shortest distance between an atom of the substrate and one of the film.", "interface_dipole_eV": "How far joining raises the film's levels against the substrate's, from where a common vacuum level puts them."}, "search": ["the learned potential PET-MAD, with D3's dispersion, relaxed 64 placings of 2 pairs of endings, and has a work of separation of 0.81 J/m² for this one", "AgGaS₂ ends, before relaxing and in one cell of its face, in S, Ga at 0.4 Å, S at 1.1 Å, Ga at 1.7 Å", "BaTiO₃ ends, before relaxing and in one cell of its face, in O, BaTiO at 1.4 Å, O₂ at 2.8 Å (the cut goes through a plane of O₂, and leaves it partly filled, with O)"], "other_endings": ["in the same DFT with AgGaS₂ ending in Ag, S at 0.6 Å, Ag at 1.3 Å, S at 2.1 Å, which ranks 0.27 J/m² behind: valence offset −1.55 eV, conduction offset −0.31 eV, dipole −0.73 eV and work of separation 0.52 J/m², with a bare ionisation energy of 6.22 eV for AgGaS₂ and O–Ag nearest across (its joined cell's furthest atom, of Ag, moved 1.16 Å)"], "bonding": "shortest distance across 1.85 Å (O–Ga, the film's atom first); contacts within 1.17 times their covalent radii and 0.7 Å of both atoms' shortest: O–Ga 1.5 per nm² at 1.85 Å, Ba–S 5.9 per nm² at 3.09–3.45 Å, Ba–Ga 1.5 per nm² at 3.55 Å", "structure": {"cell_A": [[5.735, 0.0, 0.0], [0.0, 11.8, 0.0], [0.0, 0.0, 60.48]], "symbols": "Ag S Ag S Ga S Ga S Ag S Ag S Ga S Ga S Ag S Ag S Ga S Ga S Ag S Ag S Ga S Ga S Ag S Ag S Ga S Ga S Ag S Ag S Ga S Ga S Ag S Ag S Ga S Ga S Ag S Ag S Ga S Ga S Ag S Ag S Ga S Ga S Ag S Ag S Ga S Ga S O Ba Ti O O O Ba Ti O O O Ba Ti O O O Ba Ti O O O Ba Ti O O O Ba Ti O O O Ba Ti O O O Ba Ti O O O Ba Ti O O O Ba Ti O O O Ba Ti O O O Ba Ti O O O Ba Ti O O O Ba Ti O O O Ba Ti O O O Ba Ti O O O Ba Ti O O O Ba Ti O O O Ba Ti O O O Ba Ti O O O Ba Ti O O", "substrate_atoms": 80, "positions_from_the_learned_potential_A": [[2.69, 4.28, 8.39], [0.87, 5.69, 7.93], [5.45, 1.11, 9.17], [4.42, 3.37, 9.7], [0.08, 5.21, 9.97], [1.68, 1.09, 10.69], [2.86, 2.94, 11.35], [1.43, 4.65, 11.76], [0.02, 0.66, 12.57], [4.08, 2.48, 13.21], [5.73, 4.3, 13.84], [1.43, 0.33, 14.65], [2.87, 2.05, 15.09], [1.65, 3.87, 15.72], [2.87, 5.69, 16.34], [4.3, 1.51, 16.78], [5.73, 3.44, 17.6], [4.08, 5.26, 18.22], [2.87, 1.19, 18.85], [1.43, 3.12, 19.66], [2.87, 4.83, 20.1], [4.52, 0.76, 20.73], [5.73, 2.58, 21.35], [4.3, 4.3, 21.79], [2.87, 0.33, 22.61], [1.22, 2.15, 23.23], [2.87, 3.97, 23.86], [4.3, 0.0, 24.68], [5.73, 1.72, 25.11], [4.52, 3.54, 25.74], [5.73, 5.37, 26.37], [1.43, 1.18, 26.8], [2.77, 3.18, 27.57], [1.23, 5.05, 28.24], [0.13, 0.7, 28.92], [4.39, 2.71, 29.46], [0.07, 4.37, 30.08], [1.66, 0.41, 30.89], [3.06, 2.2, 31.21], [1.58, 3.83, 31.6], [5.55, 10.18, 8.39], [3.74, 11.59, 7.93], [2.59, 7.01, 9.17], [1.55, 9.27, 9.7], [2.95, 11.11, 9.97], [4.55, 6.99, 10.69], [5.73, 8.84, 11.35], [4.29, 10.55, 11.76], [2.89, 6.56, 12.57], [1.22, 8.38, 13.21], [2.87, 10.2, 13.84], [4.3, 6.23, 14.65], [5.73, 7.95, 15.09], [4.52, 9.77, 15.72], [5.73, 11.59, 16.34], [1.43, 7.41, 16.78], [2.87, 9.34, 17.6], [1.22, 11.16, 18.22], [5.73, 7.09, 18.85], [4.3, 9.02, 19.66], [5.73, 10.73, 20.1], [1.65, 6.66, 20.73], [2.87, 8.48, 21.35], [1.43, 10.2, 21.79], [5.73, 6.23, 22.61], [4.08, 8.05, 23.23], [5.73, 9.87, 23.86], [1.43, 5.9, 24.68], [2.87, 7.62, 25.11], [1.65, 9.44, 25.74], [2.87, 11.27, 26.37], [4.29, 7.07, 26.82], [5.67, 9.05, 27.64], [4.03, 10.84, 28.29], [3.14, 6.59, 29.04], [1.55, 8.55, 29.57], [2.76, 10.41, 30.19], [4.56, 6.13, 31.06], [5.46, 8.14, 30.72], [4.37, 9.83, 31.7], [1.42, 2.22, 52.55], [5.72, 4.19, 51.49], [2.63, 2.22, 51.31], [3.04, 4.19, 51.4], [1.5, 2.23, 49.89], [4.45, 2.23, 49.99], [2.86, 4.18, 48.5], [5.62, 2.19, 48.56], [0.07, 4.21, 48.55], [4.4, 2.23, 47.14], [1.53, 2.23, 47.08], [5.71, 4.17, 45.68], [2.76, 2.16, 45.68], [2.94, 4.21, 45.68], [1.53, 2.23, 44.29], [4.4, 2.23, 44.23], [2.85, 4.17, 42.83], [5.63, 2.16, 42.83], [0.08, 4.21, 42.83], [4.4, 2.23, 41.44], [1.53, 2.23, 41.38], [5.71, 4.17, 39.98], [2.76, 2.16, 39.98], [2.94, 4.21, 39.98], [1.52, 2.21, 38.55], [4.4, 2.21, 38.49], [2.86, 4.21, 37.16], [5.7, 2.22, 37.17], [0.08, 4.11, 37.11], [4.33, 2.18, 35.7], [1.39, 2.2, 35.43], [5.68, 4.21, 34.18], [3.0, 2.24, 34.45], [2.94, 4.21, 34.37], [3.97, 2.15, 32.82], [1.42, 10.09, 52.55], [5.72, 0.25, 51.49], [2.63, 10.08, 51.31], [3.04, 0.26, 51.4], [1.5, 10.09, 49.89], [4.45, 10.09, 49.99], [2.86, 0.24, 48.5], [5.62, 10.06, 48.56], [0.07, 0.27, 48.55], [4.4, 10.1, 47.14], [1.53, 10.1, 47.08], [5.71, 0.23, 45.68], [2.76, 10.03, 45.68], [2.94, 0.28, 45.68], [1.53, 10.1, 44.29], [4.4, 10.1, 44.23], [2.85, 0.23, 42.83], [5.63, 10.03, 42.83], [0.08, 0.28, 42.83], [4.4, 10.1, 41.44], [1.53, 10.1, 41.38], [5.71, 0.23, 39.98], [2.76, 10.03, 39.98], [2.94, 0.28, 39.98], [1.52, 10.1, 38.62], [4.37, 10.12, 38.49], [2.85, 0.21, 37.12], [5.63, 10.13, 37.07], [0.1, 0.28, 37.12], [4.46, 10.15, 35.67], [1.5, 10.03, 35.8], [0.0, 0.26, 33.91], [2.61, 10.05, 34.32], [2.88, 0.19, 34.31], [1.38, 9.95, 33.12], [1.42, 6.16, 52.55], [5.72, 8.12, 51.49], [2.63, 6.15, 51.31], [3.04, 8.12, 51.4], [1.5, 6.16, 49.89], [4.45, 6.16, 49.99], [2.86, 8.11, 48.5], [5.62, 6.12, 48.56], [0.07, 8.14, 48.55], [4.4, 6.17, 47.14], [1.53, 6.17, 47.08], [5.71, 8.1, 45.68], [2.76, 6.1, 45.68], [2.94, 8.14, 45.68], [1.53, 6.17, 44.29], [4.4, 6.17, 44.23], [2.85, 8.1, 42.83], [5.63, 6.1, 42.83], [0.08, 8.14, 42.83], [4.4, 6.17, 41.44], [1.53, 6.17, 41.38], [5.71, 8.1, 39.98], [2.76, 6.1, 39.98], [2.94, 8.14, 39.98], [1.51, 6.14, 38.63], [4.37, 6.12, 38.52], [2.85, 8.13, 37.18], [5.62, 6.19, 37.12], [0.02, 8.1, 37.15], [4.45, 6.1, 35.72], [1.49, 6.16, 35.85], [5.65, 8.12, 34.28], [2.59, 6.19, 34.39], [3.03, 8.08, 34.41], [1.35, 6.27, 33.2]], "relaxed_positions_A": [[2.69, 4.28, 8.39], [0.87, 5.69, 7.93], [5.45, 1.11, 9.17], [4.42, 3.37, 9.7], [0.08, 5.21, 9.97], [1.68, 1.09, 10.69], [2.86, 2.94, 11.35], [1.43, 4.65, 11.76], [0.02, 0.66, 12.57], [4.08, 2.48, 13.21], [5.73, 4.3, 13.84], [1.43, 0.33, 14.65], [2.87, 2.05, 15.09], [1.65, 3.87, 15.72], [2.87, 5.69, 16.34], [4.3, 1.51, 16.78], [5.73, 3.44, 17.6], [4.08, 5.26, 18.22], [2.87, 1.19, 18.85], [1.43, 3.12, 19.66], [2.87, 4.83, 20.1], [4.52, 0.76, 20.73], [5.73, 2.58, 21.35], [4.3, 4.3, 21.79], [2.87, 0.33, 22.61], [1.22, 2.15, 23.23], [2.87, 3.97, 23.86], [4.3, 0.0, 24.68], [5.73, 1.72, 25.11], [4.52, 3.54, 25.74], [5.73, 5.37, 26.37], [1.43, 1.17, 26.8], [2.76, 3.18, 27.57], [1.22, 5.05, 28.24], [0.14, 0.69, 28.94], [4.39, 2.7, 29.46], [0.08, 4.37, 30.07], [1.67, 0.4, 30.9], [3.06, 2.2, 31.2], [1.6, 3.84, 31.6], [5.55, 10.18, 8.39], [3.74, 11.59, 7.93], [2.59, 7.01, 9.17], [1.55, 9.27, 9.7], [2.95, 11.11, 9.97], [4.55, 6.99, 10.69], [5.73, 8.84, 11.35], [4.29, 10.55, 11.76], [2.89, 6.56, 12.57], [1.22, 8.38, 13.21], [2.87, 10.2, 13.84], [4.3, 6.23, 14.65], [5.73, 7.95, 15.09], [4.52, 9.77, 15.72], [5.73, 11.59, 16.34], [1.43, 7.41, 16.78], [2.87, 9.34, 17.6], [1.22, 11.16, 18.22], [5.73, 7.09, 18.85], [4.3, 9.02, 19.66], [5.73, 10.73, 20.1], [1.65, 6.66, 20.73], [2.87, 8.48, 21.35], [1.43, 10.2, 21.79], [5.73, 6.23, 22.61], [4.08, 8.05, 23.23], [5.73, 9.87, 23.86], [1.43, 5.9, 24.68], [2.87, 7.62, 25.11], [1.65, 9.44, 25.74], [2.87, 11.27, 26.37], [4.3, 7.08, 26.81], [5.71, 9.06, 27.64], [4.02, 10.83, 28.29], [3.14, 6.57, 29.02], [1.56, 8.54, 29.58], [2.78, 10.41, 30.2], [4.55, 6.13, 31.05], [5.49, 8.13, 30.76], [4.39, 9.83, 31.72], [1.42, 2.22, 52.54], [5.72, 4.18, 51.48], [2.63, 2.22, 51.3], [3.05, 4.19, 51.39], [1.51, 2.23, 49.89], [4.46, 2.22, 49.99], [2.87, 4.18, 48.49], [5.63, 2.19, 48.55], [0.07, 4.2, 48.54], [4.4, 2.23, 47.13], [1.53, 2.23, 47.07], [5.72, 4.17, 45.68], [2.77, 2.16, 45.68], [2.95, 4.21, 45.68], [1.53, 2.23, 44.28], [4.4, 2.23, 44.22], [2.85, 4.17, 42.83], [5.63, 2.16, 42.83], [0.08, 4.21, 42.83], [4.4, 2.23, 41.43], [1.53, 2.23, 41.37], [5.72, 4.17, 39.98], [2.77, 2.16, 39.98], [2.95, 4.21, 39.98], [1.51, 2.21, 38.54], [4.39, 2.21, 38.49], [2.86, 4.2, 37.15], [5.71, 2.21, 37.16], [0.07, 4.12, 37.11], [4.32, 2.18, 35.7], [1.38, 2.2, 35.45], [5.67, 4.19, 34.18], [2.99, 2.2, 34.45], [2.93, 4.22, 34.38], [3.97, 2.17, 32.82], [1.42, 10.09, 52.54], [5.72, 0.25, 51.48], [2.63, 10.08, 51.3], [3.05, 0.26, 51.39], [1.51, 10.09, 49.89], [4.46, 10.09, 49.99], [2.87, 0.24, 48.49], [5.63, 10.05, 48.55], [0.07, 0.27, 48.54], [4.4, 10.1, 47.13], [1.53, 10.1, 47.07], [5.72, 0.23, 45.68], [2.77, 10.03, 45.68], [2.95, 0.27, 45.68], [1.53, 10.1, 44.28], [4.4, 10.1, 44.22], [2.85, 0.23, 42.83], [5.63, 10.03, 42.83], [0.08, 0.27, 42.83], [4.4, 10.1, 41.43], [1.53, 10.1, 41.37], [5.72, 0.23, 39.98], [2.77, 10.03, 39.98], [2.95, 0.27, 39.98], [1.52, 10.09, 38.62], [4.37, 10.12, 38.5], [2.86, 0.2, 37.12], [5.64, 10.11, 37.08], [0.1, 0.28, 37.12], [4.47, 10.16, 35.67], [1.51, 10.03, 35.81], [-0.01, 0.25, 33.92], [2.62, 10.03, 34.32], [2.87, 0.21, 34.31], [1.39, 9.95, 33.13], [1.42, 6.15, 52.54], [5.72, 8.12, 51.48], [2.63, 6.15, 51.3], [3.05, 8.12, 51.39], [1.51, 6.16, 49.89], [4.46, 6.16, 49.99], [2.87, 8.11, 48.49], [5.63, 6.12, 48.55], [0.07, 8.14, 48.54], [4.4, 6.17, 47.13], [1.53, 6.17, 47.07], [5.72, 8.1, 45.68], [2.77, 6.09, 45.68], [2.95, 8.14, 45.68], [1.53, 6.17, 44.28], [4.4, 6.17, 44.22], [2.85, 8.1, 42.83], [5.63, 6.09, 42.83], [0.08, 8.14, 42.83], [4.4, 6.17, 41.43], [1.53, 6.17, 41.37], [5.72, 8.1, 39.98], [2.77, 6.09, 39.98], [2.95, 8.14, 39.98], [1.5, 6.14, 38.63], [4.37, 6.12, 38.53], [2.86, 8.12, 37.17], [5.63, 6.17, 37.12], [0.02, 8.11, 37.14], [4.45, 6.1, 35.72], [1.49, 6.16, 35.86], [5.66, 8.12, 34.31], [2.59, 6.16, 34.38], [3.02, 8.09, 34.42], [1.34, 6.28, 33.21]], "largest_force_eV_per_A": 0.048}, "notes_on_the_results": {"warnings": ["In the slab of BaTiO₃, the elements' potentials have shifted from the bulk's by amounts that differ by 0.26 eV, and their mean places its edges.", "BaTiO₃'s bare levels, and so the dipole, are those of its partly filled plane, and may be far from a real surface's. So may the line-up, where the crystals hardly bond.", "The joined cell has rearranged, moving an atom of O in BaTiO₃ by 2.4 Å, and another search could end elsewhere."]}, "run_times": ["structure search with the learned potential PET-MAD and D3 (185 atoms): 640 s on 16 vCPUs (AMD EPYC).", "r²SCAN+rVV10 potentials and edges of a bulk crystal in our DFT code, 2 runs (5 to 8 atoms): 6 to 17 s each on 16 vCPUs (AMD EPYC, Intel Xeon).", "HSE06 band edges of a bulk crystal in our DFT code, 2 runs (5 to 8 atoms): 11 to 19 s each on 16 vCPUs (AMD EPYC, Intel Xeon).", "r²SCAN+rVV10 relaxation of a slab in our DFT code, 5 runs (80 to 185 atoms): 189 to 666 s each on 16 vCPUs (Intel Xeon).", "r²SCAN+rVV10 single point of a slab in our DFT code, 5 runs (80 to 185 atoms): 48 to 994 s each on 16 vCPUs (AMD EPYC, Intel Xeon)."]}